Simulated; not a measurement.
{"property": "segregation of a dopant, solute or vacancy to a planar fault", "host": "SiC", "host_structure": "4H", "fault": "quadruple Shockley stacking fault (4,4) on (0 0 0 1)", "guest": "N on a site of Si, at a charge of +1", "series": ["Guests on sites of Si at the quadruple Shockley stacking fault (4,4) on (0 0 0 1) in 4H-SiC"], "definition": "A segregation energy is that of the cell with the guest at a site, less that with it at the reference, 13.5 Å from the fault's middle. A negative one means that the fault binds the guest. The fault's numbers are Zhdanov's, counted towards the Si face. The cell has a uniform background of opposite charge, and no free carriers. The record is for this charge alone, which needn't be the stable one. The fault is polar: in r²SCAN an electron's potential energy steps by −0.251 eV across it, as the height rises towards the cation face. So a positive guest lies 0.251 eV higher anywhere above the fault, until free carriers screen the step. Its energies are shifted to count from the crystal on the other side, with the repeated cell's own field taken out. Every method takes r²SCAN's step, so they agree more than they otherwise would. The perfect crystal has two unlike sites, and the reference is the lower, which is cubic. Far from the fault the hexagonal one lies 0.064 eV higher in r²SCAN, and that much of such a site's energy isn't the fault's doing.", "method": "r²SCAN in VASP 6.6.1, with plane waves and PAW, in a fixed periodic cell of 288 sites, in which the faults lie 30 Å apart and the guest 10.7 Å from its images. The learned potential PET-MAD, which knows no charge, relaxed 24 starts, with the guest or its neighbours pushed off each site. r²SCAN relaxed every atom, from each ideal site, shaken and without symmetry. It took the PAW files C, Si and N, and our own optimiser moved the atoms. Any Bader charges are critic2's, on VASP's grid, and any moments are within the PAW spheres. The plane waves had a cutoff of 500 eV, with Gaussian smearing of 0.01 eV, and energies are taken to zero width. The k-mesh was 2×2×1, shifted off Γ. Each final structure was run with and without spin, unless it had closed shells and a gap of over 0.4 eV, and the lower state kept. HSE06 and PBEsol repeated the main sites as single points on r²SCAN's structures, at 500 and 500 eV. The structures were scaled by 1.001 for PBEsol, which brings the pure host to that functional's own volume. HSE06 began from r²SCAN's spin, at the one k-point (¼, ¼, ¼) and with a coarser grid for the orbitals, and its energies add r²SCAN's change from those to its own mesh and grid. There is no spin–orbit coupling, and no vibration or temperature. Neighbours are listed out to 2.30 Å, or to 1.22 times the nearest one's distance if that is more. The clean fault's and the perfect crystal's values are from smaller cells, with their own meshes and cutoffs. VASP's warning BRMIX is harmless where it comes from starting a charged cell with neutral atoms' densities.", "known_errors": "No segregation energy has been checked against a measurement. Wider or longer cells moved ten guests' energies by 0.003 eV (3%) on average, and at most by 0.019. A search with about three times the starts, and harder shakes, changed one of 32 cases drawn at random by over 0.01 eV: an interstitial H, by 0.08. None of those guests had a lone pair. Any checks and tests that are quoted were made in another program, our DFT code, on like cells. On 33 cases in semiconductors, the two programs' segregation energies differed on average by 0.005 eV (2%) in r²SCAN and 0.004 (2%) in HSE06, and at most by 0.04 of 1.5 eV.", "segregation_energy_on_the_site_nearest_the_fault's_middle_eV": {"r2SCAN": 0.179, "HSE06": 0.186, "PBEsol": 0.186}, "agreement": "The methods agree on the sign. They span 0.007, or 4% of their mean size.", "lowest_site_near_the_fault": {"height_ang": 1.57, "segregation_energy_eV": {"r2SCAN": 0.107, "HSE06": 0.106, "PBEsol": 0.103}}, "sites": [{"height_ang": -0.95, "segregation_energy_eV": {"r2SCAN": 0.179, "HSE06": 0.186, "PBEsol": 0.186}, "r2SCAN": {"without_the_guest": {"stacking": "hexagonal", "neighbours_ang": "3 C at 1.885, 1 C at 1.893"}, "neighbours_ang": "3 C at 1.682, 1 C at 1.716", "move_off_the_site_ang": 0.01, "bader_charge_e": -0.6, "gap_on_a_mesh_that_misses_the_band_edges_eV": 1.87}}, {"height_ang": 1.57, "segregation_energy_eV": {"r2SCAN": 0.107, "HSE06": 0.106, "PBEsol": 0.103}, "r2SCAN": {"without_the_guest": {"stacking": "cubic", "neighbours_ang": "4 C at 1.884"}, "neighbours_ang": "4 C at 1.679", "move_off_the_site_ang": 0.0, "bader_charge_e": -0.6, "gap_on_a_mesh_that_misses_the_band_edges_eV": 1.81}}, {"height_ang": -3.46, "segregation_energy_eV": {"r2SCAN": 0.122}, "r2SCAN": {"without_the_guest": {"stacking": "cubic", "neighbours_ang": "4 C at 1.884"}, "neighbours_ang": "1 C at 1.682, 3 C at 1.689", "move_off_the_site_ang": 0.01, "bader_charge_e": -0.6, "gap_on_a_mesh_that_misses_the_band_edges_eV": 1.9}}, {"height_ang": 4.09, "segregation_energy_eV": {"r2SCAN": 0.176}, "r2SCAN": {"without_the_guest": {"stacking": "cubic", "neighbours_ang": "3 C at 1.883, 1 C at 1.888"}, "neighbours_ang": "1 C at 1.683, 3 C at 1.689", "move_off_the_site_ang": 0.0, "bader_charge_e": -0.6, "gap_on_a_mesh_that_misses_the_band_edges_eV": 1.83}}, {"height_ang": -13.53, "role": "the reference", "stands_at_eV": 0.0, "r2SCAN": {"without_the_guest": {"stacking": "cubic", "neighbours_ang": "4 C at 1.884"}, "neighbours_ang": "3 C at 1.679, 1 C at 1.683", "move_off_the_site_ang": 0.0, "bader_charge_e": -0.6, "gap_on_a_mesh_that_misses_the_band_edges_eV": 1.87}}, {"height_ang": 14.15, "segregation_energy_eV": {"r2SCAN": 0.315}, "r2SCAN": {"without_the_guest": {"stacking": "hexagonal", "neighbours_ang": "3 C at 1.885, 1 C at 1.892"}, "neighbours_ang": "3 C at 1.683, 1 C at 1.716", "move_off_the_site_ang": 0.01, "bader_charge_e": -0.6, "gap_on_a_mesh_that_misses_the_band_edges_eV": 1.88}}], "clean_fault_r2SCAN": {"energy_mJ_per_m2": -4.2, "expansion_along_the_normal_ang": -0.015, "volume_for_each_site_ang3": 10.31}, "perfect_crystal_r2SCAN": {"space_group": "P6_3mc (186)", "unstrained_cell_to_which_the_indices_refer": {"a_ang": 3.076, "b_ang": 3.076, "c_ang": 10.071, "alpha": 90.0, "beta": 90.0, "gamma": 120.0}, "bulk_modulus_at_fixed_shape_and_sites_GPa": 228, "unstrained_gap_on_its_own_denser_mesh_eV": 2.61}, "structures_r2SCAN": {"about": "The atoms are those nearest the guest, in Å from it, with z along the fault's normal.", "cell_ang": [[9.228, -5.328, 0.0], [0.0, 10.655, 0.0], [0.0, 0.0, 30.199]], "at_a_height_of_-0.95_ang": ["N 0.000 0.000 0.000", "C -1.374 -0.793 -0.555", "C 1.375 -0.794 -0.555", "C 0.000 1.589 -0.555", "C 0.001 0.000 1.716", "Si -1.497 -0.865 -2.496", "Si 0.001 1.730 -2.496", "Si 1.499 -0.865 -2.496", "Si -1.489 -2.652 0.035", "Si -3.042 0.036 0.035", "Si 1.553 2.617 0.035", "Si 3.043 0.036 0.035", "Si 1.491 -2.652 0.034", "Si -1.552 2.618 0.034", "Si -1.544 -0.892 2.481", "Si 0.001 1.784 2.481", "Si 1.545 -0.892 2.481"], "at_the_reference": ["N 0.000 0.000 0.000", "C 1.370 0.791 -0.562", "C -1.370 0.791 -0.562", "C 0.000 -1.582 -0.562", "C 0.000 0.000 1.683", "Si 1.493 2.651 0.017", "Si 3.042 -0.032 0.017", "Si 1.548 -2.619 0.017", "Si -1.549 -2.619 0.017", "Si -3.043 -0.032 0.017", "Si -1.494 2.651 0.017", "Si 1.542 -0.891 2.469", "Si -1.543 -0.891 2.469", "Si 0.000 1.782 2.469", "Si -1.502 0.867 -2.511", "Si 0.000 -1.734 -2.512", "Si 1.502 0.867 -2.511", "C 0.000 0.000 -3.174"]}, "run_times": ["r²SCAN relaxation of the perfect crystal, in VASP (8 atoms): 614 s on 16 vCPUs (AMD EPYC).", "r²SCAN relaxation of a fault, with single points of it and of the perfect crystal, in VASP, 2 runs (24 to 48 atoms): 314 to 863 s each on 32 vCPUs (AMD EPYC).", "a search of a guest's sites and forms on the learned potential PET-MAD (288 atoms): 194 s on 16 vCPUs (AMD EPYC).", "r²SCAN runs of the wide cell without a guest, in VASP, 2 runs (288 atoms): 919 to 7,071 s each on 32 vCPUs (AMD EPYC).", "r²SCAN relaxation and single point of a guest at one site, in VASP, 6 runs (288 atoms): 4,325 to 6,337 s each on 32 vCPUs (AMD EPYC).", "HSE06 single points on r²SCAN's structures, in VASP, 3 runs (288 atoms): 2,493 to 3,051 s each on 32 vCPUs (AMD EPYC, Intel Xeon).", "PBEsol search for the perfect crystal's volume, in VASP (8 atoms): 41 s on 16 vCPUs (AMD EPYC).", "PBEsol single points on r²SCAN's structures, in VASP, 3 runs (288 atoms): 513 to 816 s each on 32 vCPUs (AMD EPYC, Intel Xeon)."]}